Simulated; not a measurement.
{"film": "amorphous InGaZnO₄ (cooled at 3 K/ps)", "defect": "an oxygen vacancy", "series": "Oxygen vacancies in amorphous InGaZnO₄ (cooled at 3 K/ps), from site to site", "method": "Plane-wave PAW DFT in our DFT code, at the one k-point (¼, ¼, ¼) and at the film's own fixed lattice. r²SCAN found the structures, with the middle of a smooth cutoff at 330 eV in the searches and then at 540 eV. HSE06, DD-PBE0 and HISS are single points at those structures, at 510 eV. DD-PBE0 has 1/ε∞ = 0.275 of exact exchange, by the film's calculated ε∞, and HISS is a double range-separated hybrid. An even number of electrons was relaxed without spin, and then tested for a lower magnetic state in r²SCAN, but in the hybrids only at saddles with a narrow gap. \"HSE06, relaxed\" is no single point, but has each structure converged again in HSE06. At each charge DFT relaxed starting structures about the site, and for a full shell that stayed there a learned potential proposed more. The lowest form at the site was taken, which needn't be the lowest in the cell. Where hops were searched, it then settled, step by step, into any lower minimum that it reaches with its electrons kept, either over less than 0.2 eV or, if that minimum is no hop away, by a way no higher than its lowest hop. Values are for the settled form unless they say otherwise. A vacancy lies at that O site of the perfect film which is left over when all O are matched to those by the least movement, so it can move while trapped electrons stay on some of the same metals. An ionised one often settles at another site, and its main level then includes that move. Annealing, which wasn't done, would let an ionised one find lower sites and the glass close up further about it, and so raise its levels. A hop moves an O or H by over 1.5 Å to another site, or changes what an H is bonded to. It keeps any trapped electrons at every minimum and saddle on its way, and in r²SCAN has a barrier back of at least 0.15 eV. Its barrier is r²SCAN's highest saddle over the start, with no zero-point energy or correction for images. Where it has several, those within 0.1 eV of that one were tested too, and some lower ones, as where its prefactor is large. Its rate adds the waiting time over any of them that lengthens the wait by a quarter or more in some method. An untested one may still be the slowest. A rate is along that one way, and counts no time in any minimum but the start. A hop's end may fall further. A single hop may be undone, so these aren't the activation energies of diffusion. Climbing-image nudged elastic bands (NEBs) ran towards the likeliest neighbouring minima. A saddle was sought at each hump, and any that converged was relaxed down both sides, until saddles, or NEBs with no hump, joined the two ends, or a few rounds had run. The lowest hops found are given, with each sort of end in turn. Rates are from harmonic transition-state theory with quantum modes and no thermal expansion, times Skodje and Truhlar's tunnelling factor for a parabolic barrier. A prefactor is one saddle's rate divided by exp(−barrier/kT), so it includes the zero-point energy, which the barrier leaves out. Every method's rate has r²SCAN's prefactor, in which any other mode within 15 cm⁻¹ of zero counts as 15. The modes are the whole cell's, at the lower cutoff. Structures and charges are r²SCAN's. In, Ga and Zn count as bonded to O within 2.65, 2.35 and 2.5 Å, and to H within 2.45, 2.2 and 2.25. A bond to O is broken or made if it passes that by 0.15 Å on both sides. Coordinates are in Å from the O, the vacant site, the H or the middle of two H.", "film's_making": "The film is modelled by 8 cubic, periodic and stoichiometric cells of 168 atoms, with no surface and no hydrogen of their own. A learned potential cooled each from a melt, at 3 K/ps from 1,900 to 700 K, at no pressure. r²SCAN relaxed the cells to zero pressure, though a cube keeps a shear stress of about 1 GPa, and aged them: it put a vacancy (neutral, and +2) or a proton at each O, or a hydride beside each metal atom, relaxed, undid that and relaxed again, and kept any form that was over 0.04 eV lower with no O–O or metal–metal bond. A wider search can still find lower ones. A sputtered or ALD film isn't made so, and its structure may differ.", "known_errors": "At 34 sites r²SCAN's search was repeated with twice the effort and another seed. Of their 50 lowest barriers, 37 stayed within 0.05 eV. The rest moved by a median of 24%, and three several-fold, mostly as the defect began in another form. At the full cutoff and with opposite finite differences, 12 hops' r²SCAN prefactors moved by 0.08 of a decade (root mean square; 20%), but the harmonic approximation itself wasn't tested. Converged again in cells eight times as large, in r²SCAN at the lower cutoff, 61 barriers moved by 0.10 eV (root mean square; 12% of their mean), and most where the defect rearranges the film widely. Nine more had saddles whose filled level lay over r²SCAN's conduction edge or within 0.3 eV of it, and at least four of those ionised. Even with their electrons kept at the defect, the nine fell by 25% on average (17% in HSE06 at those structures), and two by over 75%. At the same structures, 31 r²SCAN barriers differed in VASP by 0.05 eV (root mean square; 6%). Against the RPA at the same structures, 36 barriers of defects with H were on average 12% lower in r²SCAN, and 7 to 8% in HSE06 and DD-PBE0, while HISS's scattered by 12%. For 24 of bare vacancies, the root mean square difference was 5% in HSE06 and DD-PBE0, 10% in r²SCAN and 14% in HISS. ", "lab_check": "We found no measured barrier or rate that is known to be this defect's, so these values are unchecked. Models of films' anneals and transistors' drift that were built on like calculations have missed their tests against measurements.", "cell": {"atoms": "In24 Ga24 Zn24 O96", "side_Å": 12.76, "film's_density_g/cm³": 5.88}, "site": "cell 4, site 151 (Ga2Zn), an O that was chosen at random, apart from its cell's others", "charges": [{"charge": "+2", "start": {"vacant_O_site_in_the_perfect_film,_which_isn't_the_chosen_one": {"its_metals_(and_how_many_O_each_has)": "Ga at 1.80 Å (4 O), Ga at 1.85 Å (4 O), Zn at 1.99 Å (4 O)", "Bader_charge_e": -1.3, "electron's_potential_energy_over_the_mean_at_O_eV": 0.07}}, "search": "19 relaxations at neighbouring places, 80 NEBs and 84 saddles, after pooling with another search in this cell", "hops": [{"hop": "the vacancy moves", "saddles_on_the_way": 2, "film's_change": {"furthest_move": "O by 1.65 Å", "move_over_0.5_Å": "4 O and 2 In", "bonds_broken": "4 In–O and 2 Zn–O", "bonds_made": "1 In–O and 2 Zn–O"}, "saddle": {"its_unstable_mode_moves_most": "O", "moving_O's_metals": "In at 1.99 Å (5 O), In at 2.01 Å (5 O)", "atoms_within_3.5_Å_of_the_moving_O_xyz": "O 0.00 0.00 0.00; In 1.18 0.70 -1.43; In -1.18 -1.61 0.20; Ga -0.17 2.50 1.12; O 1.15 2.53 -0.15; O -0.93 -1.21 2.35; O -1.96 1.88 0.93; In 1.09 -0.55 2.67; O 0.28 1.49 2.64; O -3.01 -0.83 -0.23; O 1.88 -2.49 -0.37; O 1.50 -1.27 -2.65; In -1.75 0.64 2.85; O -0.90 -2.86 -1.68; O 3.18 0.48 -1.22", "imaginary_wavenumber_cm⁻¹": 93}, "end": {"metals_about_the_emptied_site": "In3"}, "end_over_the_start_eV": {"r²SCAN": 1.44, "HSE06": 1.35, "DD-PBE0": 1.34, "HISS": 1.3, "HSE06, relaxed": 1.35}, "barrier_eV": {"r²SCAN": 1.68, "HSE06": 1.6, "DD-PBE0": 1.6, "HISS": 1.58, "HSE06, relaxed": 1.61}, "barrier's_range_across_methods": {"eV": 0.1, "percent_of_their_mean": 6}, "repeats": [{"method": "r²SCAN in VASP 6.6.1, with its usual PAW potentials (In_d, Ga_d, Zn, O and H), at 600 eV and at the same k-point and structures. Where a filled level lies within 0.5 eV of the conduction edge, the lower of a singlet and a triplet is taken. A charged cell's PBEsol start warns of BRMIX, as it begins from neutral atoms.", "barrier_eV": 1.74}], "zero-point_change_eV": -0.01, "rates": {"100 °C": {"prefactor_THz": 32.0, "log10_of_the_rate_per_second": {"r²SCAN": -9.1, "HSE06": -8.1, "DD-PBE0": -8.1, "HISS": -7.8, "HSE06, relaxed": -8.3}, "range_in_decades": 1.3}, "250 °C": {"prefactor_THz": 37.0, "log10_of_the_rate_per_second": {"r²SCAN": -2.6, "HSE06": -1.9, "DD-PBE0": -1.9, "HISS": -1.6, "HSE06, relaxed": -2.0}, "range_in_decades": 1.0}, "400 °C": {"prefactor_THz": 39.0, "log10_of_the_rate_per_second": {"r²SCAN": 1.0, "HSE06": 1.6, "DD-PBE0": 1.6, "HISS": 1.8, "HSE06, relaxed": 1.5}, "range_in_decades": 0.7}}}, {"hop": "the vacancy moves", "saddles_on_the_way": 2, "film's_change": {"furthest_move": "O by 1.58 Å", "move_over_0.5_Å": "4 O and 1 Zn", "bonds_broken": "3 Ga–O and 2 Zn–O", "bonds_made": "2 Ga–O and 1 Zn–O"}, "saddle": {"its_unstable_mode_moves_most": "O", "moving_O's_metals": "Ga at 1.78 Å (4 O), Zn at 1.97 Å (4 O), Ga at 2.33 Å (5 O)", "atoms_within_3.5_Å_of_the_moving_O_xyz": "O 0.00 0.00 0.00; Ga -1.23 1.28 -0.15; Zn -0.28 -1.88 0.50; Ga -0.35 0.25 2.29; O 1.45 -1.84 -0.59; O -1.01 1.89 1.64; Ga 1.03 -0.99 -2.29; O -1.58 -1.11 1.91; O -0.44 2.65 -1.06; Zn 2.94 -0.40 -0.20; Zn 1.53 2.52 -0.55; O -3.02 0.95 -0.17; O 2.84 1.44 0.25; O 1.07 -0.85 2.90; O 0.26 0.40 -3.44", "imaginary_wavenumber_cm⁻¹": 192}, "end": {"metals_about_the_emptied_site": "Ga2Zn"}, "end_over_the_start_eV": {"r²SCAN": 1.94, "HSE06": 1.96, "DD-PBE0": 1.98, "HISS": 2.07, "HSE06, relaxed": 1.97}, "barrier_eV": {"r²SCAN": 2.12, "HSE06": 2.18, "DD-PBE0": 2.2, "HISS": 2.35, "HSE06, relaxed": 2.18}, "barrier's_range_across_methods": {"eV": 0.23, "percent_of_their_mean": 11}, "zero-point_change_eV": -0.05, "rates": {"100 °C": {"prefactor_THz": 71.0, "log10_of_the_rate_per_second": {"r²SCAN": -14.7, "HSE06": -15.6, "DD-PBE0": -15.9, "HISS": -17.9, "HSE06, relaxed": -15.6}, "range_in_decades": 3.2}, "250 °C": {"prefactor_THz": 62.0, "log10_of_the_rate_per_second": {"r²SCAN": -6.6, "HSE06": -7.2, "DD-PBE0": -7.4, "HISS": -8.8, "HSE06, relaxed": -7.2}, "range_in_decades": 2.3}, "400 °C": {"prefactor_THz": 59.0, "log10_of_the_rate_per_second": {"r²SCAN": -2.1, "HSE06": -2.5, "DD-PBE0": -2.7, "HISS": -3.8, "HSE06, relaxed": -2.6}, "range_in_decades": 1.8}}}, {"hop": "the vacancy moves", "saddles_on_the_way": 2, "film's_change": {"furthest_move": "O by 2.14 Å", "move_over_0.5_Å": "4 O, 2 Ga, 1 Zn and 1 In", "bonds_broken": "2 In–O, 2 Ga–O and 2 Zn–O", "bonds_made": "2 In–O and 2 Ga–O"}, "saddle": {"its_unstable_mode_moves_most": "O", "moving_O's_metals": "Ga at 1.80 Å (4 O), Zn at 1.89 Å (4 O), Ga at 2.34 Å (5 O)", "atoms_within_3.5_Å_of_the_moving_O_xyz": "O 0.00 0.00 0.00; Ga -1.20 -1.31 -0.27; Zn 1.62 0.86 -0.44; Ga -0.03 -0.70 2.24; O -0.74 1.08 2.17; O -1.08 -2.09 1.49; In -0.57 2.75 0.64; O -0.34 -2.67 -1.18; O -2.93 -0.69 -0.17; O 1.34 2.71 0.07; O 1.73 0.84 -2.43; O 3.12 -0.05 0.25; Ga -0.03 0.74 -3.05; In -2.88 0.72 1.75", "imaginary_wavenumber_cm⁻¹": 181}, "end": {"metals_about_the_emptied_site": "InGa2Zn"}, "end_over_the_start_eV": {"r²SCAN": 2.07, "HSE06": 2.21, "DD-PBE0": 2.26, "HISS": 2.44, "HSE06, relaxed": 2.2}, "barrier_eV": {"r²SCAN": 2.31, "HSE06": 2.46, "DD-PBE0": 2.5, "HISS": 2.69, "HSE06, relaxed": 2.44}, "barrier's_range_across_methods": {"eV": 0.38, "percent_of_their_mean": 15}, "zero-point_change_eV": -0.07, "rates": {"100 °C": {"prefactor_THz": 360.0, "log10_of_the_rate_per_second": {"r²SCAN": -16.7, "HSE06": -18.6, "DD-PBE0": -19.3, "HISS": -21.8, "HSE06, relaxed": -18.4}, "range_in_decades": 5.1}, "250 °C": {"prefactor_THz": 290.0, "log10_of_the_rate_per_second": {"r²SCAN": -7.8, "HSE06": -9.2, "DD-PBE0": -9.6, "HISS": -11.5, "HSE06, relaxed": -9.0}, "range_in_decades": 3.7}, "400 °C": {"prefactor_THz": 270.0, "log10_of_the_rate_per_second": {"r²SCAN": -2.9, "HSE06": -4.0, "DD-PBE0": -4.3, "HISS": -5.7, "HSE06, relaxed": -3.8}, "range_in_decades": 2.8}}}, {"hop": "the vacancy moves", "saddles_on_the_way": 7, "at_the_highest": "a rearrangement on the way", "film's_change": {"furthest_move": "O by 3.79 Å", "move_over_0.5_Å": "6 O, 2 Zn, 1 Ga and 1 In", "bonds_broken": "3 In–O, 1 Ga–O and 6 Zn–O", "bonds_made": "2 In–O, 1 Ga–O and 5 Zn–O"}, "saddle": {"its_unstable_mode_moves_most": "O", "moving_O's_metals": "In at 2.08 Å (5 O), Ga at 2.28 Å (5 O), In at 2.29 Å (6 O), In at 2.35 Å (6 O)", "atoms_within_3.5_Å_of_the_moving_O_xyz": "O 0.00 0.00 0.00; In -2.08 -0.06 -0.12; Ga 0.81 -2.08 0.47; In 0.29 0.58 2.20; In 0.35 1.60 -1.68; O 2.22 -1.34 -0.45; O -1.82 0.03 2.03; O -1.72 1.48 -1.64; O 0.51 -1.60 2.25; Zn 2.87 0.42 0.12; O 0.76 -0.06 -3.04; O 2.28 1.14 1.84; O 2.43 1.54 -1.40; Ga 2.01 -1.16 -2.27; O -0.33 -3.41 -0.29; O -2.63 -2.17 0.57", "imaginary_wavenumber_cm⁻¹": 60}, "end": {"metals_about_the_emptied_site": "In2GaZn"}, "end_over_the_start_eV": {"r²SCAN": 2.08, "HSE06": 2.16, "DD-PBE0": 2.18, "HISS": 2.29, "HSE06, relaxed": 2.12}, "barrier_eV": {"r²SCAN": 2.33, "HSE06": 2.51, "DD-PBE0": 2.57, "HISS": 2.87, "HSE06, relaxed": 2.45}, "barrier's_range_across_methods": {"eV": 0.53, "percent_of_their_mean": 21}, "zero-point_change_eV": -0.12, "other_saddles_that_slow_it": [{"over_r²SCAN's_highest_eV": {"r²SCAN": -0.1, "HSE06": -0.15, "DD-PBE0": -0.15, "HISS": -0.15}, "imaginary_wavenumber_cm⁻¹": 69, "zero-point_change_eV": -0.09, "prefactor_THz": {"100 °C": 26.0, "250 °C": 17.0, "400 °C": 14.0}}, {"over_r²SCAN's_highest_eV": {"r²SCAN": -0.18, "HSE06": -0.32, "DD-PBE0": -0.34, "HISS": -0.45}, "imaginary_wavenumber_cm⁻¹": 75, "zero-point_change_eV": -0.05, "prefactor_THz": {"100 °C": 3.8, "250 °C": 3.0, "400 °C": 2.7}}], "rates": {"100 °C": {"prefactor_THz": 950.0, "log10_of_the_rate_per_second": {"r²SCAN": -17.1, "HSE06": -19.1, "DD-PBE0": -19.9, "HISS": -23.9, "HSE06, relaxed": -18.3}, "range_in_decades": 6.8}, "250 °C": {"prefactor_THz": 600.0, "log10_of_the_rate_per_second": {"r²SCAN": -8.7, "HSE06": -9.8, "DD-PBE0": -10.4, "HISS": -13.2, "HSE06, relaxed": -9.2}, "range_in_decades": 4.5}, "400 °C": {"prefactor_THz": 490.0, "log10_of_the_rate_per_second": {"r²SCAN": -4.0, "HSE06": -4.7, "DD-PBE0": -5.2, "HISS": -7.3, "HSE06, relaxed": -4.3}, "range_in_decades": 3.4}}, "notes": ["Its rates count the other saddles given too, while the barrier and the prefactor beside them are those of r²SCAN's highest alone. A height over it is from single points at both saddles, as the search left them, with spin tested only at a narrow gap. Relaxed HSE06 takes HSE06's."]}]}, {"charge": "0", "start": {"vacant_O_site_in_the_perfect_film": {"its_metals_(and_how_many_O_each_has)": "Ga at 1.84 Å (4 O), Ga at 1.87 Å (4 O), Zn at 1.97 Å (4 O)", "Bader_charge_e": -1.3, "electron's_potential_energy_over_the_mean_at_O_eV": -0.46}, "trapped_electrons": {"of_the_highest_filled_level": "Ga with 3 O has 25% (and gains 0.78 e), Zn with 3 O has 19% (and gains 0.36 e)", "closest_of_those_metals": "Ga–Zn at 2.53 Å, against 3.37 in the perfect film"}}, "search": "14 relaxations at neighbouring places, 31 NEBs and 34 saddles", "ionising": "It can give electrons to the conduction band. In r²SCAN the lowest such way found has its top 0.40 eV over the start. That is only an upper bound, and has no rate, since the band lies well over its true edge at this k-point. That way is lower than any hop that was found at this charge, so in r²SCAN it would probably ionise first.", "hops": [{"hop": "the vacancy moves", "saddles_on_the_way": 4, "at_the_highest": "a rearrangement on the way", "film's_change": {"furthest_move": "O by 2.26 Å", "move_over_0.5_Å": "5 O, 4 Zn, 2 Ga and 1 In", "bonds_broken": "3 In–O, 4 Ga–O and 5 Zn–O", "bonds_made": "3 In–O, 1 Ga–O and 4 Zn–O"}, "saddle": {"its_unstable_mode_moves_most": "O", "moving_O's_metals": "Ga at 1.83 Å (3 O), Zn at 1.99 Å (4 O)", "atoms_within_3.5_Å_of_the_moving_O_xyz": "O 0.00 0.00 0.00; Ga 0.10 1.82 -0.10; Zn 1.18 -0.91 1.32; Zn -0.76 0.51 2.41; O -2.18 -1.67 -0.26; In -0.99 -1.67 -2.09; O 1.27 0.74 2.50; O 2.09 2.15 -0.15; O 2.85 -1.10 0.40; Ga -3.26 -0.12 -0.18; O -0.31 2.87 -1.62; Zn 3.23 0.58 -0.57; O 0.56 -2.97 -1.48; O 0.66 -2.72 1.88; In -1.57 -2.59 1.63", "imaginary_wavenumber_cm⁻¹": 126}, "end": {"trapped_electrons": {"of_the_highest_filled_level": "Ga with 3 O has 17% (and gains 0.64 e), Ga with 3 O has 15% (and gains 0.57 e)", "closest_of_those_metals": "Ga–Ga at 2.48 Å, against 3.22 in the perfect film"}, "metals_about_the_emptied_site": "InGaZn"}, "end_over_the_start_eV": {"r²SCAN": 0.8, "HSE06": 0.77, "DD-PBE0": 0.75, "HISS": 0.63, "HSE06, relaxed": 0.77}, "barrier_eV": {"r²SCAN": 1.24, "HSE06": 1.27, "DD-PBE0": 1.29, "HISS": 1.3, "HSE06, relaxed": 1.28}, "barrier's_range_across_methods": {"eV": 0.06, "percent_of_their_mean": 4}, "repeats": [{"method": "r²SCAN in VASP 6.6.1, with its usual PAW potentials (In_d, Ga_d, Zn, O and H), at 600 eV and at the same k-point and structures. Where a filled level lies within 0.5 eV of the conduction edge, the lower of a singlet and a triplet is taken. A charged cell's PBEsol start warns of BRMIX, as it begins from neutral atoms.", "barrier_eV": 1.24}], "zero-point_change_eV": -0.02, "rates": {"100 °C": {"prefactor_THz": 13.0, "log10_of_the_rate_per_second": {"r²SCAN": -3.6, "HSE06": -4.1, "DD-PBE0": -4.3, "HISS": -4.4, "HSE06, relaxed": -4.2}, "range_in_decades": 0.8}, "250 °C": {"prefactor_THz": 12.0, "log10_of_the_rate_per_second": {"r²SCAN": 1.2, "HSE06": 0.8, "DD-PBE0": 0.7, "HISS": 0.6, "HSE06, relaxed": 0.8}, "range_in_decades": 0.5}, "400 °C": {"prefactor_THz": 12.0, "log10_of_the_rate_per_second": {"r²SCAN": 3.8, "HSE06": 3.6, "DD-PBE0": 3.4, "HISS": 3.4, "HSE06, relaxed": 3.5}, "range_in_decades": 0.4}}}]}], "note_on_the_runs": "A run of rough relaxations has up to four, with the time of all and the steps of the longest.", "run_times": ["rough r²SCAN relaxations of a search, in our DFT code, 11 runs (167 atoms): 66 to 427 s each on 8 vCPUs (AMD EPYC).", "rough r²SCAN bands, with their saddles and descents, in our DFT code, 111 runs (167 atoms): 123 to 1,710 s each on 8 vCPUs (AMD EPYC, Intel Xeon).", "a rough r²SCAN saddle and its descents, in our DFT code, 2 runs (167 atoms): 366 to 440 s each on 4 vCPUs (AMD EPYC, Intel Xeon).", "r²SCAN saddle search and single point, in our DFT code, 6 runs (167 atoms): 245 to 590 s each on 8 vCPUs (AMD EPYC, AMD EPYC 9755).", "single points in HSE06, DD-PBE0, HISS, with the search for lower states, in our DFT code, 2 runs (167 atoms): 37 s each on one H100.", "HSE06 saddle search and single point, in our DFT code (167 atoms): 24 s on one H100.", "r²SCAN relaxation and single point, in our DFT code, 5 runs (167 atoms): 229 to 320 s each on 8 vCPUs (AMD EPYC, AMD EPYC 9755).", "HSE06 relaxation and single point, in our DFT code (167 atoms): 22 s on one H100.", "the whole cell's rough r²SCAN force constants, by finite differences, in our DFT code, 5 runs (167 atoms): 173 to 199 s each on one H200.", "the whole cell's rough r²SCAN force constants, by finite differences, in our DFT code, 3 runs (167 atoms): 175 to 208 s each on one H100.", "single points in HSE06, DD-PBE0, HISS, with the search for lower states, in our DFT code, 8 runs (167 atoms): 39 to 53 s each on one H200.", "HSE06 saddle search and single point, in our DFT code, 4 runs (167 atoms): 24 to 64 s each on one H200.", "HSE06 relaxation and single point, in our DFT code, 4 runs (167 atoms): 27 to 31 s each on one H200.", "single points in r²SCAN, HSE06, DD-PBE0, HISS, with the search for lower states, in our DFT code, 3 runs (167 atoms): 45 to 65 s each on one H100.", "the whole cell's rough r²SCAN force constants, by finite differences, in our DFT code (167 atoms): 3,720 s on 16 vCPUs (AMD EPYC)."]}